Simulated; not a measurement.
{"series": "The Σ9 (221)[1-10] symmetric tilt boundary in diamond crystals", "what_changes": "the crystal", "about": "These values are gathered from the members' own records, and the series may have further members that aren't given here. A pair of members is compared in the methods that have both. The methods disagree on it if two put it in opposite orders, each by more than any stated margin, and it's otherwise too close to tell if one is within that margin. Signs are counted likewise. A percentage is null where the mean size is within the margin. Agreement between methods doesn't show that they're right.", "quantities": [{"quantity": "the boundary's energy, in J/m²", "methods_and_checks": [{"for": ["C", "Ge"], "about": "DFT at 0 K in the DFT code, on the lowest form that a search with potentials found, but for any that was set aside. r²SCAN relaxed it, and HSE06 and PBEsol are single points, scaled to their own bulk volumes. The parted faces keep the boundary's repeat, with no larger reconstruction, and may keep part of the boundary. A larger repeat or a further search may find a weaker cut. Our energies of semiconductors' boundaries have no lab check, as we found no usable measurement in Si or Ge."}, {"for": ["Si"], "about": "DFT at 0 K in the DFT code, on the lowest form that a search with potentials found, but for any that was set aside. r²SCAN relaxed it, and HSE06 and PBEsol are single points, scaled to their own bulk volumes. The parted faces keep the boundary's repeat, or a small multiple of it, with no larger reconstruction, and may keep part of the boundary. A larger repeat or a further search may find a weaker cut. Our energies of semiconductors' boundaries have no lab check, as we found no usable measurement in Si or Ge."}], "members": [{"member": "C", "note": "On average its cut runs about 2 Å to one side of the boundary's plane, so one face may keep most or all of the boundary.", "r²SCAN": 1.298, "HSE06": 1.298, "PBEsol": 1.235}, {"member": "Ge", "r²SCAN": 0.194, "HSE06": 0.184, "PBEsol": 0.158}, {"member": "Si", "r²SCAN": 0.226, "HSE06": 0.212, "PBEsol": 0.182}], "agreement": {"margin": 0.02, "all methods": {"on_each_member's_sign": {"agree": 3, "disagree": 0}, "on_each_pair's_order": {"agree": 3, "disagree": 0}}, "HSE06 against r²SCAN": {"on_each_member's_sign": {"agree": 3, "disagree": 0}, "on_each_pair's_order": {"agree": 3, "disagree": 0}, "mean_difference": -0.008, "mean_absolute_difference_as_percent_of_the_mean_size": 1.4, "mean_absolute_difference_in_changes_between_members_as_percent_of_their_mean_size": 1.3}, "PBEsol against r²SCAN": {"on_each_member's_sign": {"agree": 3, "disagree": 0}, "on_each_pair's_order": {"agree": 3, "disagree": 0}, "mean_difference": -0.0477, "mean_absolute_difference_as_percent_of_the_mean_size": 8.3, "mean_absolute_difference_in_changes_between_members_as_percent_of_their_mean_size": 2.4}}}, {"quantity": "the work of separation, in J/m²", "methods_and_checks": [{"for": ["C", "Ge"], "about": "DFT at 0 K in the DFT code, on the lowest form that a search with potentials found, but for any that was set aside. r²SCAN relaxed it, and HSE06 and PBEsol are single points, scaled to their own bulk volumes. The parted faces keep the boundary's repeat, with no larger reconstruction, and may keep part of the boundary. A larger repeat or a further search may find a weaker cut. Our energies of semiconductors' boundaries have no lab check, as we found no usable measurement in Si or Ge."}, {"for": ["Si"], "about": "DFT at 0 K in the DFT code, on the lowest form that a search with potentials found, but for any that was set aside. r²SCAN relaxed it, and HSE06 and PBEsol are single points, scaled to their own bulk volumes. The parted faces keep the boundary's repeat, or a small multiple of it, with no larger reconstruction, and may keep part of the boundary. A larger repeat or a further search may find a weaker cut. Our energies of semiconductors' boundaries have no lab check, as we found no usable measurement in Si or Ge."}], "members": [{"member": "C", "note": "On average its cut runs about 2 Å to one side of the boundary's plane, so one face may keep most or all of the boundary.", "r²SCAN": 7.58, "HSE06": 8.76, "PBEsol": 8.65}, {"member": "Ge", "r²SCAN": 2.35, "HSE06": 2.38, "PBEsol": 2.18}, {"member": "Si", "r²SCAN": 3.17, "HSE06": 3.23, "PBEsol": 3.04}], "agreement": {"margin": 0.04, "all methods": {"on_each_member's_sign": {"agree": 3, "disagree": 0}, "on_each_pair's_order": {"agree": 3, "disagree": 0}}, "HSE06 against r²SCAN": {"on_each_member's_sign": {"agree": 3, "disagree": 0}, "on_each_pair's_order": {"agree": 3, "disagree": 0}, "mean_difference": 0.423, "mean_absolute_difference_as_percent_of_the_mean_size": 9.7, "mean_absolute_difference_in_changes_between_members_as_percent_of_their_mean_size": 22.0}, "PBEsol against r²SCAN": {"on_each_member's_sign": {"agree": 3, "disagree": 0}, "on_each_pair's_order": {"agree": 3, "disagree": 0}, "mean_difference": 0.257, "mean_absolute_difference_as_percent_of_the_mean_size": 10.5, "mean_absolute_difference_in_changes_between_members_as_percent_of_their_mean_size": 23.7}}}, {"quantity": "the excess volume, in Å³/Å²", "methods_and_checks": [{"for": ["C", "Ge"], "about": "DFT at 0 K in the DFT code, on the lowest form that a search with potentials found, but for any that was set aside. r²SCAN relaxed it, and HSE06 and PBEsol are single points, scaled to their own bulk volumes. The parted faces keep the boundary's repeat, with no larger reconstruction, and may keep part of the boundary. A larger repeat or a further search may find a weaker cut. Our energies of semiconductors' boundaries have no lab check, as we found no usable measurement in Si or Ge."}, {"for": ["Si"], "about": "DFT at 0 K in the DFT code, on the lowest form that a search with potentials found, but for any that was set aside. r²SCAN relaxed it, and HSE06 and PBEsol are single points, scaled to their own bulk volumes. The parted faces keep the boundary's repeat, or a small multiple of it, with no larger reconstruction, and may keep part of the boundary. A larger repeat or a further search may find a weaker cut. Our energies of semiconductors' boundaries have no lab check, as we found no usable measurement in Si or Ge."}], "members": [{"member": "C", "note": "On average its cut runs about 2 Å to one side of the boundary's plane, so one face may keep most or all of the boundary.", "r²SCAN": 0.07}, {"member": "Ge", "r²SCAN": 0.08}, {"member": "Si", "r²SCAN": 0.08}]}]}